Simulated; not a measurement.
{"formula": "Ba2ScSbO6", "space_group": "Fm-3m", "property": "lattice thermal conductivity", "of": {"temperature_K": 300}, "method": {"name": "the phonons' Boltzmann equation with three-phonon, four-phonon and isotope scattering, and wave-like tunnelling between branches, on forces from r²SCAN", "program": "The DFT code, phono3py 4.13 and FourPhonon 1.3, with our own scripts for the force constants", "known_error": "In our test of r²SCAN near 300 K on 44 crystals that are bonded in three dimensions, it lay typically 13% above single crystals' measured values and 50% above polycrystals', and one in ten was off by a factor of 2."}, "notes": ["The crystal is taken as perfectly ordered, and any mixing of its elements on one kind of site, as in a solid solution, would usually lower the conductivity, and greatly if their masses differ widely.", "The conductivity is a mean over directions, for the perfect lattice as it is at 0 K, whether or not that survives to this temperature.", "The force constants were fitted to the forces in 52 randomly displaced supercells, with Born charges found by perturbation theory with r²SCAN.", "The strongest bonds set the cubic forces' share, which says little of a loosely held atom.", "The carriers' medians are weighted by the heat that each mode carries, and that of the free path needn't be the product of the other two. These medians follow whichever modes still carry the heat, so more scattering can raise them.", "Branches are counted from the lowest at each wavevector.", "The phonons' mesh has 729 wavevectors, and a listed mode's share of the heat is that of all its equivalent wavevectors together. The modes nearest Γ also stand for the longer waves that the mesh misses, so their shares, and those of the lowest frequencies, depend on the mesh.", "Tunnelling between branches is in the conductivity, and is left out of the shares of the heat and of the medians.", "Wavevectors q are in the reciprocal axes of the conventional cell.", "The values leave out spin–orbit coupling.", "The remaining notes are on the crystal's structure and ground state.", "The gap in r²SCAN is typically 20 to 30% too narrow, by our tests."], "values": {"conductivity_W_per_m_K": 9.1, "isotopically_pure_conductivity_W_per_m_K": 9.1, "conductivity_in_100_nm_grains_W_per_m_K": 5.5, "frequency_below_which_heat_is_carried_in_100_nm_grains_cm-1": {"50%": 102, "90%": 308}, "percent_of_heat_by_the_lowest_three_branches_in_100_nm_grains": 50, "lattice_thermal_diffusivity_mm2_per_s": 3.8, "isochoric_heat_capacity_MJ_per_m3_K": 2.42, "heat_carriers": {"median_free_path_nm": 64, "median_speed_km_per_s": 3.3, "median_lifetime_ps": 15, "percent_of_heat_capacity_that_carries_half_the_heat": 0.84}, "frequency_below_which_heat_is_carried_cm-1": {"50%": 69, "90%": 230}, "percent_of_heat_by_frequency_cm-1": {"0 to 50": 20, "50 to 100": 48, "100 to 150": 7, "150 to 200": 12, "200 to 250": 4, "250 to 300": 3, "300 to 350": 3, "over 350": 4}, "percent_of_heat_by_branch": {"1": 19, "2": 20, "3": 30, "4": 2, "5": 0, "6": 3, "7 to 30": 26}, "modes_that_carry_the_most_heat": [{"branch": 3, "at": "q = (1/9, 1/9, 1/9)", "equivalent_wavevectors": 8, "frequency_cm-1": 52, "speed_km_per_s": 6.3, "lifetime_ps": 52, "percent_of_heat": 14.1}, {"branch": 3, "at": "q = (2/9, 0, 0)", "equivalent_wavevectors": 6, "frequency_cm-1": 57, "speed_km_per_s": 5.8, "lifetime_ps": 34, "percent_of_heat": 5.5}, {"branch": 3, "at": "q = (1/3, 1/9, 1/9)", "equivalent_wavevectors": 24, "frequency_cm-1": 90, "speed_km_per_s": 4.7, "lifetime_ps": 14, "percent_of_heat": 4.3}, {"branch": 2, "at": "q = (1/9, 1/9, 1/9)", "equivalent_wavevectors": 8, "frequency_cm-1": 30, "speed_km_per_s": 3.6, "lifetime_ps": 44, "percent_of_heat": 3.9}, {"branch": 1, "at": "q = (1/9, 1/9, 1/9)", "equivalent_wavevectors": 8, "frequency_cm-1": 30, "speed_km_per_s": 3.6, "lifetime_ps": 44, "percent_of_heat": 3.9}, {"branch": 3, "at": "q = (2/9, 2/9, 0)", "equivalent_wavevectors": 12, "frequency_cm-1": 80, "speed_km_per_s": 5.3, "lifetime_ps": 16, "percent_of_heat": 3.6}, {"branch": 2, "at": "q = (2/9, 2/9, 0)", "equivalent_wavevectors": 12, "frequency_cm-1": 49, "speed_km_per_s": 3.5, "lifetime_ps": 37, "percent_of_heat": 3.5}, {"branch": 1, "at": "q = (2/9, 0, 0)", "equivalent_wavevectors": 6, "frequency_cm-1": 35, "speed_km_per_s": 3.7, "lifetime_ps": 50, "percent_of_heat": 3.2}], "heat_capacity_weighted_anharmonic_linewidth_percent_of_frequency": 1.5, "cubic_forces_at_classical_thermal_displacements_percent_of_harmonic": 15, "four_phonon_percent_of_heat_carrying_phonons_scattering": 6, "tunnelling_percent_of_conductivity": 3}, "structure": {"cell": {"a": 8.221}, "sites": [["Ba", "8c", 0.25, 0.25, 0.25], ["Sc", "4a", 0, 0, 0], ["Sb", "4b", 0.5, 0.5, 0.5], ["O", "24e", 0.257, 0, 0]], "relaxed_in": "r²SCAN", "starting_structure": "a guess, made by putting other elements into a known structure and scaling its cell"}, "ground_state": {"method": "r²SCAN", "program": "dft", "energy_above_hull_meV_per_atom": 0, "magnetic_order": "none"}, "notes_on_the_results": {"notes": ["The conductivity would be 7% higher without four-phonon scattering, and 1% lower in the relaxation-time approximation.", "Our own correction for the longest sound waves, which phono3py's mesh samples poorly, gives 16% of the conductivity.", "The grains' walls are taken to scatter every phonon. The conductivity in grains includes 0.31 W/(m K) of tunnelling, which was calculated again with the walls' scattering added to the modes' widths.", "Tunnelling isn't calculated again for the mean values without four-phonon scattering and with one isotope of each element, but is held at 0.31 W/(m K).", "By the fitted force constants, the lowest optical mode at Γ is 121 cm⁻¹, with 100% of its kinetic energy on Ba; and the lowest mode of the waves that double the cell, at L, is 96 cm⁻¹, moving the atoms mostly across the wavevector, with 83% of its kinetic energy on Ba and 12% on Sb. A mode can be low because its atoms are heavy, so these shares needn't show which atom is held most loosely.", "A separate calculation of its harmonic spectrum, by frozen waves, found no imaginary mode at its own wavevectors.", "The remaining notes are on the crystal's structure and ground state.", "The crystal's relaxation began in space group P2_1/c with 20 atoms in the primitive cell, and ended within 0.03 Å of the higher symmetry of space group Fm-3m."]}, "run_times": {"this_property": ["Drawing of randomly displaced supercells: 1 s on 4 vCPUs (Intel Xeon).", "r²SCAN single point, 34 runs: from 12 s (30 atoms, 9 k-points) to 27 s (40 atoms, 12 k-points) on 4 vCPUs (AMD EPYC), summing to 11 min.", "r²SCAN single point, 22 runs (50 atoms): from 6 s to 16 s (both of those: 2×2×2 k-mesh) on 16 vCPUs (AMD EPYC), summing to 3.4 min.", "r²SCAN DFPT permittivity and Born charges with their ground state (10 atoms, 4×4×4 k-mesh, further k-points of its own for the field's response): 15 s on 4 vCPUs (AMD EPYC).", "phono3py and FourPhonon, phonon Boltzmann transport with three-phonon scattering and randomly sampled four-phonon processes, after a fit of force constants to given forces (10 atoms, 729 three-phonon q-points): 58 s on 16 vCPUs (AMD EPYC).", "Together these used 1.9 vCPU-hours."]}}